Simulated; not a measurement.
{"property": "nucleation of a metal on a surface: a small cluster, flat against heaped", "metal": "Nb", "atoms": 3, "substrate": "Mo(110)", "series": ["Nb clusters on Mo(110), by the number of atoms", "Clusters of 3 atoms on Mo(110), by the metal", "Clusters of 3 Nb atoms, by the substrate"], "slab": "The slab was cut from the bulk crystal, and its lowest 48 atoms are held. Its cell has 96 atoms.", "method": "Plane-wave PAW DFT, with a dipole correction, a 3×3 k-mesh and 0.15 eV of Gaussian smearing, from which the energies are extrapolated to none. r²SCAN+rVV10 (cutoff 450 eV) chose the structures. RPBE (420 eV) and PBEsol (420 eV) relaxed those again wherever they give a value, with no wider search. Each of these has its own lattice constant. In the DFT code each final energy had a search for lower electronic states with collinear spins, which doesn't try every magnetic order. There is no spin–orbit, zero-point or thermal term, and no vibrations were calculated. The free atom is in each method's lowest state, which needn't be the real atom's.", "search": "The learned potentials PET-MAD-S v1.6.0 and PET-OMat-S v1.0.0 (with D3) relaxed 200 random, grown and altered starts, and any that split or came within 4.3 Å of its periodic image was dropped. r²SCAN+rVV10 at 450 eV on a 2×2 k-mesh shifted off Γ began to relax 4 of their low structures, and went on with 2, of which 1 had the full settings. A potential also chose some of the relaxations' steps, but every structure here ends on DFT's own forces (at most 0.06 eV/Å, or 0.08 in the other relaxed methods).", "definitions": "A cluster is heaped if an atom sits on top of others, or stands over 1.2 Å above one and clearly further from the slab, so an upright one counts. Any other is called flat, and can be tilted, puckered or even three-dimensional. Either may be a saddle. One under which a bond of the slab has parted counts apart, as reacted. Reactions, alloying and defects weren't searched for. But for their difference, the energies are of the lower of flat and heaped, and a positive binding is a gain.", "known_errors": "This method missed our own marks against measurements. In r²SCAN+rVV10, dimers' binding on metals had a median error of 47% (0.09 eV; always guessing the measured median gives 34%), too strong in 6 of 14, with the right sign in 10 of 11 changes over 0.1 eV. Lone atoms' binding, nearly all on metals, had a median error of 26% (0.53 eV; always guessing the measured median gives 15%), too strong in 21 of 26, with the right sign in 48 of 62 changes over 0.1 eV. Whether the flat cluster of six is the lower gave the observed wetting in 50 of 59 pairs, and wrongly said 'wets' in 9 and 'does not wet' in 0, while guessing that metals alone are wetted gets 50. No nitride, silica or passivated face was among these. A search of twice the effort from another seed, on 25 random pairs of this sort, ended over 0.1 eV lower for 8 of 129 structures and as much higher for 1 (by at most 1.2 eV, or 11% of that one's binding against free atoms). It found 6 forms that the first hadn't, and missed 3. With a denser mesh (and a metal one layer thicker) or a wider sheet, the binding per atom of 12 clusters of four against free atoms moved by at most 0.09 eV (2%). Heaped less flat moved by at most 0.11 eV (10% of its mean size), but for one case whose new search missed the lowest heap, by 2.0 eV.", "doubts": ["Some of these results are doubtful; see the notes after them."], "energies_eV": {"binding per atom, against lone adatoms": {"r²SCAN+rVV10": 0.42, "RPBE": 0.39, "PBEsol": 0.46}, "binding of the last atom, against a lone adatom": {"r²SCAN+rVV10": 0.72, "RPBE": 0.64, "PBEsol": 0.76}, "energy per atom over the bulk metal": {"r²SCAN+rVV10": 0.34, "RPBE": 0.3, "PBEsol": 0.4}, "binding per atom, against free atoms": {"r²SCAN+rVV10": 6.42, "RPBE": 6.08, "PBEsol": 7.3}}, "agreement_on_the_sign": {"binding per atom, against lone adatoms": "all 3 methods agree"}, "forms_not_found": {"heaped": "The potentials' search gave no heaped structure, so DFT tried none."}, "structures_in_r²SCAN+rVV10": {"surface_cell_ang": [[10.89, -7.7], [7.26, 10.27]], "flat": {"shape": "planar", "raised_atoms": 0, "distances_between_neighbours_ang": [2.74, 2.75, 2.93], "each_atom's_nearest_in_the_slab_ang": ["Mo 2.54, Mo 2.54", "Mo 2.50, Mo 2.62", "Mo 2.50, Mo 2.62"], "heights_over_the_clean_slab's_highest_atom_but_H_ang": [2.1, 2.04, 2.04], "largest_move_of_a_slab_atom_but_H_ang": 0.1, "bader_charge_e": 0.7, "atoms'_Hirshfeld_moments_muB": [0.0, 0.0, 0.0], "moment_of_the_cell_muB": 0.0, "work_function_eV": 3.98, "binding_within_the_cluster_lifted_off_and_frozen_eV": 5.18, "binding_of_that_frozen_cluster_to_the_slab_eV": 14.09, "distance_to_its_periodic_image_ang": 9.6, "atoms_from_its_middle_ang": ["Nb -1.26 0.89 0.04", "Nb 1.48 0.75 -0.02", "Nb -0.22 -1.64 -0.02"], "nearest_slab_atoms_ang": ["Mo 0.58 -0.41 -2.04", "Mo -2.17 -0.39 -1.96", "Mo -0.36 2.17 -1.96", "Mo -1.27 -2.95 -2.04", "Mo 2.36 2.18 -2.04", "Mo 3.31 -0.39 -1.99", "Mo 1.47 -2.99 -1.99", "Mo -3.12 2.21 -2.01"]}}, "lone_adatom": {"binding_against_the_free_atom_eV": {"r²SCAN+rVV10": 6.01, "RPBE": 5.7, "PBEsol": 6.84}, "in_r²SCAN+rVV10": {"each_atom's_nearest_in_the_slab_ang": ["Mo 2.48, Mo 2.48, Mo 2.82, Mo 2.84"], "heights_over_the_clean_slab's_highest_atom_but_H_ang": [1.89], "largest_move_of_a_slab_atom_but_H_ang": 0.11, "bader_charge_e": 0.34, "atoms'_Hirshfeld_moments_muB": [0.0], "moment_of_the_cell_muB": 0.0, "work_function_eV": 4.39}}, "free_atom's_unpaired_electrons": {"r²SCAN+rVV10": 5.0, "RPBE": 5.0, "PBEsol": 5.0}, "bulk_metal_cohesive_energy_eV": {"r²SCAN+rVV10": 6.76, "RPBE": 6.39, "PBEsol": 7.7}, "clean_slab_in_r²SCAN+rVV10": {"work_function_eV": 4.75}, "other_runs": "Those of the lone adatom, the clean slab and the other references are in this pair's record of two atoms, and each smaller cluster's in its own.", "notes_on_the_results": {"doubts": ["The program questioned the state or energy of the free atom in PBEsol (fractionally_occupied_shell)."]}, "run_times": ["search for a cluster's structures on the learned potential PET-MAD-S v1.6.0 (99 atoms): 270 s on 8 vCPUs (Intel Xeon).", "search for a cluster's structures on the learned potential PET-OMat-S v1.0.0 (99 atoms): 204 s on 8 vCPUs (Intel Xeon).", "r²SCAN+rVV10 points of a first look at a cluster (first steps chosen on PET-MAD-S v1.6.0, corrected to them), in the DFT code, 2 runs (99 atoms): 19 to 21 s each on one H100.", "r²SCAN+rVV10 points of a first look at a cluster (first steps chosen on PET-OMat-S v1.0.0, corrected to them), in the DFT code, 2 runs (99 atoms): 18 to 30 s each on one H100.", "r²SCAN+rVV10 points that relax a cluster (first steps chosen on PET-MAD-S v1.6.0, corrected to them), in the DFT code (99 atoms): 34 s on one H100.", "r²SCAN+rVV10 points that relax a cluster, with the search for lower states (first steps chosen on PET-OMat-S v1.0.0, corrected to them), in the DFT code (99 atoms): 56 s on one H100.", "RPBE points that relax a cluster, with the search for lower states (first steps chosen on PET-OMat-S v1.0.0, corrected to them), in the DFT code (99 atoms): 38 s on one H100.", "PBEsol points that relax a cluster, with the search for lower states (first steps chosen on PET-OMat-S v1.0.0, corrected to them), in the DFT code (99 atoms): 32 s on one H100.", "r²SCAN+rVV10 single points of a cluster lifted off its slab, with the search for lower states, in the DFT code (3 atoms): 27 s on one H100."]}